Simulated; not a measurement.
{"series": "added HX (7.6 per nm², or 2/3 for each (1×1) cell of the unreconstructed face), on GaN(0001), with NH₂ on three in four of the top Ga atoms and NH₃ on the rest", "what_changes": "the halogen X", "about": "These values are gathered from the members' own records, and the series may have further members that aren't given here. A pair of members is compared in the methods that have both. The methods disagree on it if two put it in opposite orders, each by more than any stated margin, and it's otherwise too close to tell if one is within that margin. Signs are counted likewise. A percentage is null where the mean size is within the margin. Agreement between methods doesn't show that they're right.", "quantities": [{"quantity": "the mean energy of HX(g) → HX(surface, split or whole), in eV", "methods_and_checks": ["r²SCAN+rVV10, on the lowest structures that a search on learned potentials and DFT's relaxations found. A mean or a change counts from the starting surface. RPBE, rev-vdW-DF2 and HSE06 are single points on the r²SCAN+rVV10 structures and lattice, and of those only rev-vdW-DF2 has dispersion. The cell keeps the untreated lattice, so a modified layer can be strained. Energies have no zero-point, thermal or spin–orbit terms, and none is a barrier. These values haven't been checked against measurements."], "members": [{"member": "F", "note": "Back bonds broken in the cell: 3. Added atoms that lie beneath a neighbour, other than H on N, O or a halogen: 0. Atoms other than H, N, O, S and halogens that lie over 1.2 Å from the starting places that they best match: 1 Ga (up to 4.7 Å; 1 lifted by over 1.5 Å, and at most 2.8). Still whole: 0 of the 8 HF. New bonds to the starting surface's terminal groups aren't counted, though those can take part. A structure with no broken back bond, and no added atom beneath a neighbour, is within 0.01 eV for each added atom, which is too near to rank. Formed, and still on the surface: 4 NH₃ and 1 NH₄⁺.", "r²SCAN+rVV10": -1.4, "RPBE": -1.24, "rev-vdW-DF2": -1.3, "HSE06": -1.28}, {"member": "Cl", "note": "Back bonds broken in the cell: 9. Added atoms that lie beneath a neighbour, other than H on N, O or a halogen: 0. Atoms other than H, N, O, S and halogens that lie over 1.2 Å from the starting places that they best match: 3 Ga (up to 4.5 Å; 3 lifted by over 1.5 Å, and at most 2.7). Still whole: 0 of the 8 HCl. New bonds to the starting surface's terminal groups aren't counted, though those can take part. The starting surface had 2 NH₃ more. Formed, and still on the surface: 2 NH₄⁺.", "r²SCAN+rVV10": -1.54, "RPBE": -1.06, "rev-vdW-DF2": -1.43, "HSE06": -1.33}], "agreement": {"margin": 0.03, "all methods": {"on_each_member's_sign": {"agree": 2, "disagree": 0}, "on_each_pair's_order": {"agree": 0, "disagree": 1}}, "RPBE against r²SCAN+rVV10": {"on_each_member's_sign": {"agree": 2, "disagree": 0}, "on_each_pair's_order": {"agree": 0, "disagree": 1}, "mean_difference": 0.32, "mean_absolute_difference_as_percent_of_the_mean_size": 21.8, "mean_absolute_difference_in_changes_between_members_as_percent_of_their_mean_size": 228.6}, "rev-vdW-DF2 against r²SCAN+rVV10": {"on_each_member's_sign": {"agree": 2, "disagree": 0}, "on_each_pair's_order": {"agree": 1, "disagree": 0}, "mean_difference": 0.105, "mean_absolute_difference_as_percent_of_the_mean_size": 7.1, "mean_absolute_difference_in_changes_between_members_as_percent_of_their_mean_size": 7.1}, "HSE06 against r²SCAN+rVV10": {"on_each_member's_sign": {"agree": 2, "disagree": 0}, "on_each_pair's_order": {"agree": 1, "disagree": 0}, "mean_difference": 0.165, "mean_absolute_difference_as_percent_of_the_mean_size": 11.2, "mean_absolute_difference_in_changes_between_members_as_percent_of_their_mean_size": 64.3}}}, {"quantity": "the rise of the vacuum level over the slab's inside, in eV", "methods_and_checks": ["r²SCAN+rVV10, on the lowest structures that a search on learned potentials and DFT's relaxations found. A mean or a change counts from the starting surface. RPBE, rev-vdW-DF2 and HSE06 are single points on the r²SCAN+rVV10 structures and lattice, and of those only rev-vdW-DF2 has dispersion. The cell keeps the untreated lattice, so a modified layer can be strained. Energies have no zero-point, thermal or spin–orbit terms, and none is a barrier. These values haven't been checked against measurements. A rebuilt layer's shift of levels depends on the structure that its search ended in, which all the methods share. In 76 such layers a second search moved it by a mean 22% (0.24 eV) in r²SCAN+rVV10, and by up to 2 eV, with a change of sign. It moved 78 plain overlayers' shifts by a mean 4%, and seven of those by 0.05 to 0.5 eV."], "members": [{"member": "F", "r²SCAN+rVV10": 0.66, "RPBE": 0.61, "rev-vdW-DF2": 0.62, "HSE06": 0.72}, {"member": "Cl", "r²SCAN+rVV10": 0.54, "RPBE": 0.57, "rev-vdW-DF2": 0.51, "HSE06": 0.56}], "agreement": {"margin": 0.03, "all methods": {"on_each_member's_sign": {"agree": 2, "disagree": 0}, "on_each_pair's_order": {"agree": 1, "disagree": 0}}, "RPBE against r²SCAN+rVV10": {"on_each_member's_sign": {"agree": 2, "disagree": 0}, "on_each_pair's_order": {"agree": 1, "disagree": 0}, "mean_difference": -0.01, "mean_absolute_difference_as_percent_of_the_mean_size": 6.7, "mean_absolute_difference_in_changes_between_members_as_percent_of_their_mean_size": 66.7}, "rev-vdW-DF2 against r²SCAN+rVV10": {"on_each_member's_sign": {"agree": 2, "disagree": 0}, "on_each_pair's_order": {"agree": 1, "disagree": 0}, "mean_difference": -0.035, "mean_absolute_difference_as_percent_of_the_mean_size": 5.8, "mean_absolute_difference_in_changes_between_members_as_percent_of_their_mean_size": 8.3}, "HSE06 against r²SCAN+rVV10": {"on_each_member's_sign": {"agree": 2, "disagree": 0}, "on_each_pair's_order": {"agree": 1, "disagree": 0}, "mean_difference": 0.04, "mean_absolute_difference_as_percent_of_the_mean_size": 6.7, "mean_absolute_difference_in_changes_between_members_as_percent_of_their_mean_size": 33.3}}}, {"quantity": "the energy to take off GaX₃(g), in eV", "methods_and_checks": ["r²SCAN+rVV10. Each value is one local removal from the lowest structure that a search found, with ligands from within 5 Å. What stays behind was only relaxed, so a value is an upper bound, and can jump by several eV between members with the atom that was within reach and how well its hole heals. All the methods share those structures, so their agreement doesn't make such a jump a trend in etching. None has been checked against a measurement. RPBE, rev-vdW-DF2 and HSE06 are single points on the r²SCAN+rVV10 structures and lattice, and of those only rev-vdW-DF2 has dispersion. The cell keeps the untreated lattice, so a modified layer can be strained. Energies have no zero-point, thermal or spin–orbit terms, and none is a barrier."], "members": [{"member": "F", "note": "Bonds cut: 3 Ga–N and 1 Ga–F. It had 2 of its 3 ligands, and took 1 from other atoms.", "r²SCAN+rVV10": 5.81, "RPBE": 4.11, "rev-vdW-DF2": 5.24, "HSE06": 5.12}, {"member": "Cl", "note": "Bonds cut: 3 Ga–N. It had 1 of its 3 ligands, and took 2 from other atoms.", "r²SCAN+rVV10": 3.84, "RPBE": 0.98, "rev-vdW-DF2": 3.31, "HSE06": 2.43}], "agreement": {"margin": 0.03, "all methods": {"on_each_member's_sign": {"agree": 2, "disagree": 0}, "on_each_pair's_order": {"agree": 1, "disagree": 0}}, "RPBE against r²SCAN+rVV10": {"on_each_member's_sign": {"agree": 2, "disagree": 0}, "on_each_pair's_order": {"agree": 1, "disagree": 0}, "mean_difference": -2.28, "mean_absolute_difference_as_percent_of_the_mean_size": 47.3, "mean_absolute_difference_in_changes_between_members_as_percent_of_their_mean_size": 58.9}, "rev-vdW-DF2 against r²SCAN+rVV10": {"on_each_member's_sign": {"agree": 2, "disagree": 0}, "on_each_pair's_order": {"agree": 1, "disagree": 0}, "mean_difference": -0.55, "mean_absolute_difference_as_percent_of_the_mean_size": 11.4, "mean_absolute_difference_in_changes_between_members_as_percent_of_their_mean_size": 2.0}, "HSE06 against r²SCAN+rVV10": {"on_each_member's_sign": {"agree": 2, "disagree": 0}, "on_each_pair's_order": {"agree": 1, "disagree": 0}, "mean_difference": -1.05, "mean_absolute_difference_as_percent_of_the_mean_size": 21.8, "mean_absolute_difference_in_changes_between_members_as_percent_of_their_mean_size": 36.5}}}, {"quantity": "the energy to take off NH₃(g), in eV", "methods_and_checks": ["r²SCAN+rVV10. Each value is one local removal from the lowest structure that a search found, with ligands from within 5 Å. What stays behind was only relaxed, so a value is an upper bound, and can jump by several eV between members with the atom that was within reach and how well its hole heals. All the methods share those structures, so their agreement doesn't make such a jump a trend in etching. None has been checked against a measurement. RPBE, rev-vdW-DF2 and HSE06 are single points on the r²SCAN+rVV10 structures and lattice, and of those only rev-vdW-DF2 has dispersion. The cell keeps the untreated lattice, so a modified layer can be strained. Energies have no zero-point, thermal or spin–orbit terms, and none is a barrier."], "members": [{"member": "F", "note": "Bonds cut: none. It had 3 of its 3 ligands already.", "r²SCAN+rVV10": 0.49, "RPBE": 0.03, "rev-vdW-DF2": 0.4, "HSE06": 0.28}, {"member": "Cl", "note": "Bonds cut: 1 Ga–N. It had 3 of its 3 ligands already.", "r²SCAN+rVV10": 1.1, "RPBE": 0.43, "rev-vdW-DF2": 1.03, "HSE06": 0.78}], "agreement": {"margin": 0.03, "all methods": {"on_each_member's_sign": {"agree": 1, "disagree": 0, "too_close_to_tell": 1}, "on_each_pair's_order": {"agree": 1, "disagree": 0}}, "RPBE against r²SCAN+rVV10": {"on_each_member's_sign": {"agree": 1, "disagree": 0, "too_close_to_tell": 1}, "on_each_pair's_order": {"agree": 1, "disagree": 0}, "mean_difference": -0.565, "mean_absolute_difference_as_percent_of_the_mean_size": 71.1, "mean_absolute_difference_in_changes_between_members_as_percent_of_their_mean_size": 34.4}, "rev-vdW-DF2 against r²SCAN+rVV10": {"on_each_member's_sign": {"agree": 2, "disagree": 0}, "on_each_pair's_order": {"agree": 1, "disagree": 0}, "mean_difference": -0.08, "mean_absolute_difference_as_percent_of_the_mean_size": 10.1, "mean_absolute_difference_in_changes_between_members_as_percent_of_their_mean_size": 3.3}, "HSE06 against r²SCAN+rVV10": {"on_each_member's_sign": {"agree": 2, "disagree": 0}, "on_each_pair's_order": {"agree": 1, "disagree": 0}, "mean_difference": -0.265, "mean_absolute_difference_as_percent_of_the_mean_size": 33.3, "mean_absolute_difference_in_changes_between_members_as_percent_of_their_mean_size": 18.0}}}]}